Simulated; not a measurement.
{"formula": "Zr5Mn4Zn", "space_group": "P4/mmm", "property": "Bader charges", "method": {"name": "r²SCAN, with Bader's analysis of the density", "program": "our DFT code", "known_error": "In our tests on over 100 crystals, our DFT code's and VASP's mean charges of an element differed by 0.01 e in the median, and by about 0.3 e at most, in perchlorates, where our DFT code's match a calculation with all the electrons."}, "notes": ["Sites are numbered by element in the order of the structure's list, and are given only where an element's atoms differ by 0.05 e or more.", "A Bader charge is not an oxidation state: in a salt it's usually smaller, and in an alloy it also counts how the atoms share the space.", "Our own script averages the atoms' charges, and gives any maximum of the density on a bond between two like atoms of a non-metal or metalloid to those atoms.", "Electrons between the atoms, as in an electride, count as an atom's unless the density has a maximum there.", "The remaining notes are on the crystal's structure and ground state.", "r²SCAN can give a metal moments that are too large, or that the real one lacks, and can choose the wrong order.", "r²SCAN's large moments on Mn made several metals' volumes over 5% too large in our tests."], "caution": "The crystal's structure or ground state is in some doubt; see the notes after the results.", "structure": {"cell": {"a": 3.092, "c": 19.729}, "sites": [["Zr", "1a", 0, 0, 0], ["Zr", "2g", 0, 0, 0.1992], ["Zr", "2g", 0, 0, 0.4008], ["Mn", "2h", 0.5, 0.5, 0.1013], ["Mn", "2h", 0.5, 0.5, 0.3008], ["Zn", "1d", 0.5, 0.5, 0.5]], "relaxed_in": "r²SCAN", "starting_structure": "a guess, made by putting other elements into a known structure and scaling its cell"}, "values": {"mean_charges_e": {"Zr": 0.82, "Mn": -0.75, "Zn": -1.09}, "charges_of_unlike_sites_e": {"Zr1": 0.82, "Zr2": 0.72, "Zr3": 0.92, "Mn1": -0.79, "Mn2": -0.72}, "mean_basin_volumes_Å3": {"Zr": 17.8, "Mn": 19.8, "Zn": 20.6}}, "ground_state": {"method": "r²SCAN", "program": "our DFT code", "energy_above_hull_meV_per_atom": 105, "magnetic_order": "antiferromagnetic", "kind_of_order_is_decided_in_this_method": false}, "notes_on_the_results": {"notes": ["The remaining notes are on the crystal's structure and ground state.", "The crystal's relaxation moved far from the starting structure.", "The magnetic order is undecided, since the lowest states are too close to rank with confidence."]}, "run_times": {"this_property": ["Our DFT code, r²SCAN single point with Bader charges (20 atoms, 242 k-points, spin-polarised): 43 s on 16 vCPUs (AMD EPYC)."]}}